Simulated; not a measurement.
{"reaction": "SiH(CH3)3 + SiH4 → CH3Si(CH3)2SiH3 + H2", "what": "Silylation in the gas: the SiH3 of SiH4 takes the place of H on Si, and that leaves with its H.", "about": "One reaction of two uncharged molecules in the gas. The first is a precursor for atomic layer or chemical vapour deposition, a fragment of one or the product of its earlier exchanges, and the other a co-reactant, etchant, by-product or radical that it may meet. Such reactions run where doses overlap, and are only analogues of those on a surface. The reaction was listed by rule, so the same pair may react faster in another way, and its molecules may never have been made. Each is taken as a monomer, though some, such as BH3 and many of Al's, dimerise. Formulas show which atoms are joined, and no multiple bonds.", "method": {"program": "PySCF 2.15.1, in Gaussian basis sets with density fitting. Elements beyond Kr have scalar-relativistic core potentials, and lighter ones no relativity.", "search": "The learned potential OrbMol-v2 searched each molecule's shapes, conformers and spins. It sought the path from random guesses with the bonds half made, and by drawing the free molecules together, and followed each saddle down on both sides. Isomers of one complex are taken to interconvert freely.", "structures": "The lowest few forms of each molecule and the lowest path's saddles were relaxed in ωB97X-D3(BJ), in def2-TZVP with def2-SVP on C and H. So were that path's intermediates, and the reactants' complex and the deepest one where the potential binds them by over 34 kJ/mol, in one whole spin. That functional also gave the harmonic vibrations (by finite differences), the dipoles, the Mayer bond orders and the Hirshfeld charges, whose free atoms are spherical, spin-restricted Hartree–Fock ones.", "energies": "Single points on those structures in def2-TZVPD, with no counterpoise correction. ωB97M-V is the main method, and each molecule has the spin that is lowest in it. Open shells are unrestricted, and so is a singlet saddle, pair's complex or molecule with a partly filled d shell, where ωB97X-D3(BJ) finds that lower. Those states were tested for stability only in that functional, from which the others start. The d⁰ molecules of Cr, Ru and Os were tested too, unless a doubt says otherwise, but are taken as open shells only where all four functionals prefer that by 8 kJ/mol or more, since exact exchange favours it. Other singlet molecules are restricted and untested. r²SCAN has no exact exchange, and usually puts barriers too low. Spin–orbit coupling is left out, but for the levels of free O, OH and halogen atoms, which are from separate first-order PBE0 runs in our DFT code.", "CCSD(T)": "On restricted Hartree–Fock orbitals with a frozen core, in def2-TZVPP, plus MP2's change on going to def2-QZVPP. It isn't extrapolated to a complete basis. Transition metals' outer s and p shells, and the d shells of Ga to Br and In to I, are correlated in these valence bases with no counterpoise correction, which overbinds their saddles and complexes (by up to 26 kJ/mol, or 39%, in a few tests in MP2).", "thermal_terms": "Ideal gases at 1 bar, of rigid rotors with unscaled harmonic vibrations, each in one conformer. The entropy of modes under about 100 cm⁻¹ is damped by Grimme's formula. All the methods share these terms.", "rates": "Transition-state theory from the free reactants over each saddle, with Eckart's tunnelling. That is in series with their meeting, as hard spheres 5 Å across, and with the products' parting, by detailed balance with such a meeting (or for a single product, with its falling apart at kT/h). They're forward rates, in the limit of high pressure, with any complex in a steady state. An error of 10 kJ/mol changes one eightfold at 300 °C. The shared entropies' error can be tenfold too, and isn't in the spread."}, "known_errors": ["Against measurements on small molecules, ωB97M-V missed three of our five marks. Its reaction enthalpies are off by 7 kJ/mol on average (8%) in 27 cases with no transition metal, which passed, and by 20 (24%) in 14 with one, which missed. Its 16 rates of abstraction are off threefold on average, which passed. Its 12 other rates are off twentyfold, and their changes between like cases by 106%, which missed. The worst are its only two of transition metals: Ti(NMe2)4 with NH3 is ten million times too slow, for no known reason, and Fe(CO)4 with H2, which changes spin, 20,000 times too fast. Its 20 activation energies are off by 7 kJ/mol (42%), which missed. In that order CCSD(T), which lacks that Ti case, is off by 6%, 16%, elevenfold, eightfold and 21%. Four more cases have no calculated rate. Nearly all the rates are of silanes and germanes, and none is of Mo, W, Ru, Rh or Ir, nor of an exchange between centres, a silylation, an addition to an oxo or a transfer of O.", "In 47 random cases with a rate, most of them small, a separate search from other random starts gave one over ten times higher in 1 (2%), by 300,000 times, and over ten times lower in 2.", "DFT refines only the potential's lowest saddle for a stage, unless that fails. "], "molecules": {"SiH(CH3)3": {"spin": "singlet", "reacting_bonds": ["Si–H 1.49 Å, order 0.94"], "charges_e": ["Si +0.36"], "dipole_D": 0.64, "symmetry_number": 3}, "SiH4": {"spin": "singlet", "reacting_bonds": ["H–Si 1.48 Å, order 0.96"], "dipole_D": 0.0, "symmetry_number": 12}, "CH3Si(CH3)2SiH3": {"spin": "singlet", "reacting_bonds": ["Si–Si 2.33 Å, order 0.93"], "charges_e": ["Si +0.29"], "dipole_D": 1.33, "symmetry_number": 3}, "H2": {"spin": "singlet", "reacting_bonds": ["H–H 0.76 Å, order 1.00"], "dipole_D": 0.0, "symmetry_number": 2}}, "reaction_enthalpy_at_298_K_kJ_mol": {"ωB97M-V": 21.2, "PW6B95-D3(BJ)": 13.9, "PBE0-D3(BJ)": 7.2, "r²SCAN-D4": 10.1, "CCSD(T)": 17.7, "range": "14.0 kJ/mol, 100% of their mean size", "signs": "agree"}, "of_which_zero_point_kJ_mol": -11.8, "reaction_entropy_at_298_K_J_mol_K": -14.3, "ωB97M-V_reaction_free_energy_at_1_bar_kJ_mol": {"100 °C": 26.7, "200 °C": 27.9, "300 °C": 28.7, "400 °C": 29.3}, "paths": [{"whole_spin": "singlet", "tries": 128, "path": "The lowest found. A lower one may exist.", "stages": [{"saddle_between": "the reactants' complex and the products' complex, by descents on the potential, whose saddle is like this one", "imaginary_mode_cm-1": "933i", "enthalpy_over_the_free_reactants_at_298_K_kJ_mol": {"ωB97M-V": 305.0, "PW6B95-D3(BJ)": 287.2, "PBE0-D3(BJ)": 275.4, "r²SCAN-D4": 274.8, "CCSD(T)": 315.2, "range": "40.4 kJ/mol, 14% of their mean size", "signs": "agree"}, "of_which_zero_point_kJ_mol": -4.1, "entropy_at_298_K_J_mol_K": -129.9, "parting": ["Si–H 1.93 Å, order 0.34", "H–Si 1.80 Å, order 0.45"], "forming": ["Si–Si 2.79 Å, order 0.50", "H–H 0.93 Å, order 0.51"], "other_bonds_between_the_two": ["Si–H 2.18 Å, order 0.16", "Si–H 2.18 Å, order 0.16"], "charge_on_the_first_reactants_atoms_e": 0.11, "structure_Å": "C 0.00 0.00 0.00; H -1.09 0.13 -0.16; H 0.29 0.59 0.89; H 0.19 -1.06 0.21; Si 0.90 0.58 -1.54; H 2.61 0.83 -2.40; C 0.31 -0.47 -2.98; H 0.60 -1.53 -2.85; H -0.79 -0.42 -3.03; H 0.72 -0.11 -3.94; C 0.47 2.38 -1.81; H -0.62 2.49 -1.84; H 0.88 2.76 -2.77; H 0.86 3.01 -1.00; Si 3.40 -0.01 -0.46; H 3.50 -0.59 0.95; H 3.48 0.67 -2.13; H 2.56 1.23 -0.29; H 2.44 -0.93 -1.17"}]}], "rates": {"°C": [100, 200, 300, 400], "log10_rate_constant_cm3_per_molecule_and_s": {"ωB97M-V": [-55.6, -46.5, -40.5, -36.3], "PW6B95-D3(BJ)": [-53.2, -44.6, -38.9, -34.9], "PBE0-D3(BJ)": [-51.5, -43.3, -37.8, -34.0], "r²SCAN-D4": [-51.4, -43.2, -37.8, -33.9], "CCSD(T)": [-57.1, -47.7, -41.5, -37.1], "range": [5.7, 4.5, 3.7, 3.2]}, "ωB97M-V_log10_chance_per_collision": [-46.3, -37.3, -31.3, -27.1], "ωB97M-V_limited_at_300_°C_by": "a saddle", "ωB97M-V_tunnelling_factor_at_the_highest_saddle": [1.8, 1.4, 1.3, 1.2]}, "run_times": ["search over shapes, conformers and spins, with the learned potential OrbMol-v2, 4 runs (2 to 17 atoms): 12 to 28 s each on 4 vCPUs (AMD EPYC, Intel Xeon).", "ωB97X-D3(BJ) relaxations and vibrations, and single points in four functionals, in PySCF, 3 runs (2 to 14 atoms): 8 to 213 s each on 4 vCPUs (AMD EPYC).", "ωB97X-D3(BJ) relaxations and vibrations, and single points in four functionals, in PySCF (17 atoms): 369 s on 8 vCPUs (AMD EPYC).", "search for a reaction's path, with the learned potential OrbMol-v2, 2 runs (19 atoms): 511 to 597 s each on 16 vCPUs (AMD EPYC).", "ωB97X-D3(BJ) saddle search and vibrations, and single points in four functionals, in PySCF (19 atoms): 714 s on 8 vCPUs (AMD EPYC).", "CCSD(T) in a triple-zeta basis, and MP2 in that and a quadruple-zeta one, in PySCF, 2 runs (17 to 19 atoms): 1,156 to 1,656 s each on 16 vCPUs (AMD EPYC).", "CCSD(T) in a triple-zeta basis, and MP2 in that and a quadruple-zeta one, in PySCF (14 atoms): 525 s on 8 vCPUs (Intel Xeon).", "CCSD(T) in a triple-zeta basis, and MP2 in that and a quadruple-zeta one, in PySCF, 2 runs (2 to 5 atoms): 4 to 38 s each on 4 vCPUs (AMD EPYC)."]}